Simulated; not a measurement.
{"formula": "LaTa2Ru3", "space_group": "P4/mmm", "property": "orbital make-up of the electronic states", "method": {"name": "r²SCAN, with Löwdin's projections of the states", "program": "our DFT code", "known_error": "In our tests on 61 crystals, our DFT code and VASP agreed within 0.05 eV on a centre and 1 point on a share nine times in ten, but another choice of orbitals often changes a share by 10 to 60% of itself, and typically moves a centre by 0.1 eV, or by 0.3 for an early metal's d and 0.7 for a metal's p."}, "notes": ["Our DFT code projects the states on free atoms' orbitals, made orthogonal by Löwdin's method, and our own script averages over energy, so counts and shares are approximate.", "A shell's centre is the mean energy of the middle 80% of its filled states, over all its element's atoms, and its marks are the means around their 10% and 90% points. Its count includes its share of the bonds, so a formally empty shell has one too.", "Energies are from the Fermi level, and states are counted down to −12 eV, or −17 for La 5d and Ta 5d. A shell may have gaps between its marks, so its centre is a mean and needn't be a level. Weight in a distant band can pull a mark far out, and the centre too.", "Densities of states are of both spins, and are converged to about 5%, except beside narrow peaks and in dips. Those at the Fermi level are averaged over about 0.1 eV, so beside a steep edge they take in its tail.", "The rest of the states lies in shells that aren't named, such as most elements' outer s, or in no orbital, as between the atoms. Most metals' empty p shells aren't projected on, so their neighbours' counts and shares take in part of that weight.", "The d shell of La is wide enough to take in part of the neighbours' states, so its weight in the filled states and at the Fermi level can be too high.", "The f shell of La is empty in the free atom, so its count is mixed in from other states, and its weight in the filled states and at the Fermi level depends much on the projection.", "These states are calculated without spin–orbit coupling, which would split Ta 5d."], "structure": {"cell": {"a": 3.158, "c": 10.787}, "sites": [["La", "1a", 0, 0, 0], ["Ta", "2g", 0, 0, 0.3457], ["Ru", "1d", 0.5, 0.5, 0.5], ["Ru", "2h", 0.5, 0.5, 0.2198]], "relaxed_in": "r²SCAN", "starting_structure": "a guess, made by putting other elements into another crystal's structure, and relaxing or resizing it with learned potentials"}, "values": {"filled_shells": {"La 5d": {"electrons_per_atom": 2.4, "centre_eV": -1.7, "lower_mark_eV": -5.1, "upper_mark_eV": -0.2}, "La 4f": {"electrons_per_atom": 0.2, "centre_eV": -1.08, "lower_mark_eV": -3.0, "upper_mark_eV": -0.1}, "Ta 5d": {"electrons_per_atom": 3.7, "centre_eV": -3.35, "lower_mark_eV": -5.1, "upper_mark_eV": -1.1}, "Ru 4d": {"electrons_per_atom": 7.3, "centre_eV": -2.72, "lower_mark_eV": -4.6, "upper_mark_eV": -1.1}}, "states_at_the_fermi_level_per_eV_per_atom": 0.62, "mean_states_per_eV_per_atom_in_ranges_from_the_fermi_level": {"−1.5 to 0 eV": 0.83, "−0.3 to 0 eV": 0.74, "0 to 0.3 eV": 0.45, "0 to 1.5 eV": 0.84}, "shares_at_the_fermi_level_percent": {"Ru 4d": 30, "La 5d": 25, "Ta 5d": 21, "La 4f": 4, "the rest": 19}, "states_at_the_fermi_level_per_eV_per_atom_of_its_element": {"La 5d": 0.94, "La 4f": 0.16, "Ta 5d": 0.39, "Ru 4d": 0.37}}, "ground_state": {"method": "r²SCAN", "program": "our DFT code", "energy_above_hull_meV_per_atom": 13, "magnetic_order": "none"}, "notes_on_the_results": {"notes": ["Within 1.5 eV of the Fermi level the density of states, per eV and atom and averaged over about 0.1 eV, is highest (1.36) at +1.00 eV. Within 1.5 eV of the Fermi level it is lowest (0.26) at +0.45 eV."]}, "run_times": {"this_property": ["Our DFT code, r²SCAN single point with density of states (6 atoms, 484 k-points, 2,646-point k-mesh for the density of states): 32 s on 4 vCPUs (AMD EPYC)."]}}